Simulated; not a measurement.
{"material": "R-3m RbDyO₂(0001) on P4₂/mnm TiO₂(100)", "family": "junctions of semiconductors and insulators", "design": {"substrate": "TiO2", "film": "RbDyO2", "fit": 1}, "method": "One abrupt interface between two stoichiometric slabs in vacuum, at 0 K, with the film strained to the substrate. Indices are on the axes of each space group's standard setting. Each crystal was relaxed beforehand in r²SCAN+rVV10 in VASP. The learned potential PET-MAD ranked its faces and endings, and with D3 chose the arrangement, and but for magnetic metals and some other magnets set the film's thinning and inner displacements and each slab's far face, which DFT holds as they are. r²SCAN+rVV10 in our DFT code (PAW, 480 eV, dipole correction) relaxed up to 6 Å on each side of the interface, and the same atoms of each slab alone, for up to three pairs of endings. The values are those of the pair with the highest work of separation less the cost of its two cuts, which is the potential's less what the bare slabs gain in DFT. Band edges are those of the unstrained bulk crystals in HSE06, plus any spin–orbit shift from r²SCAN in VASP, lined up by the atoms' potentials in each slab's middle, and followed to the interface along any field there.", "check_against_measurements": {"summary": "The valence offsets were compared with published measurements on 103 pairs, whatever face was measured, and the conduction offsets on 40, many of them derived from measured gaps. They were 0.91 and 0.93 eV off (root mean square). Half of the valence offsets were within 0.38 eV, but 19 missed by over 1 eV, and the worst by 3.9 eV. Sorted afterwards, those with a face that is said to be made neutral by a partly filled plane, or with a warning of a field, did no better than predicting no change, and those with a gap of over 6 eV were about 1.2 eV off. The work and the dipole are unchecked. About a fifth of the library was added after this comparison: most of its magnets, ordered alloys and semimetals, every crystal of over 24 atoms, and those with Pr, Nd or a noble gas.", "properties": {"valence offset": {"bar": "missed, with a mean error in a change of 0.92 eV, against a bar of 0.35 and 1.76 for predicting no change", "least_change_taken_as_resolved": "0.95 eV"}, "conduction offset": {"bar": "missed, with a mean error in a change of 0.70 eV, against a bar of 0.35 and 1.42 for predicting no change", "least_change_taken_as_resolved": "0.95 eV"}}}, "known_limit": "Where our DFT code holds a lanthanide's 4f shell in the core, it uses pslibrary's PAW files with an added f projector. That projector was set by agreement with VASP, so a repeat in VASP isn't wholly independent.", "warnings": ["The 4f electrons of Dy are held in the core, as for a trivalent atom, by pslibrary's PAW files with an added f projector that was set by agreement with VASP.", "Nothing tests how far the two crystals would react in time, or whether this interface could be grown. Other faces, endings or oxygen contents can give very different values."], "caution": "Some of these results are doubtful; see the notes after them.", "substrate": {"formula": "TiO2", "space_group": "P4_2/mnm", "lattice_lengths_A": [4.587, 4.587, 2.957], "face": "(100)", "cells_in_the_ending": 1, "outer_planes_before_relaxing": "O, Ti at 0.9 Å, O at 1.8 Å, O at 2.3 Å", "on_the_relaxed_bare_face": "each element's outermost atom lies at a depth of 0.0 Å for O and 1.0 Å for Ti", "hse06_gap_eV": 3.37, "r2scan_rvv10_gap_without_spin_orbit_coupling_eV": 2.21, "spin_orbit_coupling_included": false, "bare_ionisation_energy_eV": 8.38, "bare_electron_affinity_eV": 5.0}, "film": {"formula": "RbDyO2", "space_group": "R-3m", "lattice_lengths_A": [3.466, 3.466, 19.428], "face": "(0001)", "cells_in_the_ending": 2, "outer_planes_before_relaxing": "Rb, O₂ at 2.1 Å", "on_the_relaxed_bare_face": "each element's outermost atom lies at a depth of 0.0 Å for Rb, 1.8 Å for O and 2.9 Å for Dy", "note": "The lattice lengths are the unstrained crystal's, and the bare levels the strained film's.", "hse06_gap_eV": 5.04, "r2scan_rvv10_gap_without_spin_orbit_coupling_eV": 4.04, "spin_orbit_coupling_included": true, "bare_ionisation_energy_eV": 2.17, "bare_electron_affinity_eV": -2.86}, "fit": "8 cells of RbDyO₂(0001) on 6 of TiO₂(100), with [1-100] along [001], in 81.4 Å² and 240 atoms; the film is strained by −0.8% and −1.5% in the plane and +0.6% along its normal", "values": {"valence_offset_eV": 2.33, "conduction_offset_eV": 3.99, "work_of_separation_J_per_m2": 0.48, "shortest_distance_across_A": 2.98, "interface_dipole_eV": -3.88, "alignment": "staggered (type II), with the lower conduction edge in TiO₂ and the higher valence edge in RbDyO₂"}, "standard_errors": {"valence_offset_eV": 0.2, "conduction_offset_eV": 0.2, "interface_dipole_eV": 0.2}, "definitions": {"valence_offset_eV": "The film's valence edge less the substrate's.", "conduction_offset_eV": "The film's conduction edge less the substrate's.", "work_of_separation_J_per_m2": "The energy to part the interface into two relaxed slabs, with the film still strained.", "shortest_distance_across_A": "The shortest distance between an atom of the substrate and one of the film.", "interface_dipole_eV": "How far joining raises the film's levels against the substrate's, from where a common vacuum level puts them.", "standard_errors": "Rough allowances for tied endings, a field in a slab, charge in r²SCAN's bands or a semimetal's gap on the k-mesh. They aren't statistical, and leave out the method's own error."}, "search": ["the learned potential PET-MAD, with D3's dispersion, relaxed 32 placings, and has a work of separation of 0.85 J/m² for this one", "TiO₂ ends, before relaxing and in one cell of its face, in O, Ti at 0.9 Å, O at 1.8 Å, O at 2.3 Å", "RbDyO₂(0001) is made neutral by a partly filled outer plane, and ends, before relaxing and in 2 cells of its face, in Rb, O₂ at 2.1 Å", "the potential has no spin, and was given Y in place of Dy"], "other_endings": [], "bonding": "shortest distance across 2.98 Å (Rb–O, the film's atom first); contacts within 1.17 times their covalent radii and 0.7 Å of both atoms' shortest: Rb–O 7.4 per nm² at 2.98–3.29 Å, Rb–Ti 2.5 per nm² at 3.67–3.82 Å", "structure": {"cell_A": [[5.915, 0.0, 0.0], [0.0, 13.762, 0.0], [0.0, 0.0, 53.76]], "symbols": "O Ti O O Ti O O Ti O O Ti O O Ti O O Ti O O Ti O O Ti O O Ti O O Ti O O Ti O O Ti O O Ti O O Ti O O Ti O O Ti O O Ti O O Ti O O Ti O O Ti O O Ti O O Ti O O Ti O O Ti O O Ti O O Ti O O Ti O O Ti O O Ti O O Ti O O Ti O O Ti O O Ti O O Ti O O Ti O O Ti O O Ti O O Ti O O Ti O O Ti O O Ti O O Ti O O Ti O O Ti O O Ti O O Ti O O Ti O O Ti O Rb O O Dy Dy O O Rb Rb O O Dy Dy O O Rb Rb O O Dy Dy O O Rb Rb O O Dy Dy O O Rb Rb O O Dy Dy O O Rb Rb O O Dy Dy O O Rb Rb O O Dy Dy O O Rb Rb O O Dy Dy O O Rb Rb O O Dy Dy O O Rb Rb O O Dy Dy O O Rb Rb O O Dy Dy O O Rb Rb O O Dy Dy O O Rb", "substrate_atoms": 144, "positions_from_the_learned_potential_A": [[5.91, 1.71, 7.04], [1.48, 2.21, 8.02], [0.0, 3.41, 8.8], [1.48, 1.0, 9.38], [5.91, 13.73, 10.26], [1.48, 3.74, 11.15], [0.0, 1.45, 11.67], [1.48, 2.29, 12.57], [0.0, 3.19, 13.47], [1.48, 0.9, 13.97], [0.0, 0.0, 14.86], [1.48, 3.69, 15.76], [0.0, 1.4, 16.26], [1.48, 2.29, 17.16], [0.0, 3.19, 18.06], [1.48, 0.9, 18.55], [0.0, 0.0, 19.45], [1.48, 3.76, 20.4], [5.91, 1.47, 20.89], [1.48, 2.29, 21.74], [5.91, 3.3, 22.71], [1.47, 1.12, 23.23], [5.91, 13.71, 24.02], [1.5, 4.13, 25.08], [5.91, 6.3, 7.04], [1.48, 6.8, 8.02], [0.0, 8.0, 8.8], [1.48, 5.59, 9.38], [5.91, 4.55, 10.26], [1.48, 8.33, 11.15], [0.0, 6.04, 11.67], [1.48, 6.88, 12.57], [0.0, 7.78, 13.47], [1.48, 5.49, 13.97], [0.0, 4.59, 14.86], [1.48, 8.28, 15.76], [0.0, 5.98, 16.26], [1.48, 6.88, 17.16], [0.0, 7.78, 18.06], [1.48, 5.49, 18.55], [0.0, 4.59, 19.45], [1.48, 8.34, 20.4], [0.0, 6.05, 20.88], [1.48, 6.87, 21.73], [5.91, 7.88, 22.69], [1.47, 5.71, 23.23], [0.0, 4.54, 24.03], [1.5, 8.67, 25.05], [5.91, 10.89, 7.04], [1.48, 11.39, 8.02], [0.0, 12.59, 8.8], [1.48, 10.18, 9.38], [5.91, 9.14, 10.26], [1.48, 12.91, 11.15], [0.0, 10.62, 11.67], [1.48, 11.47, 12.57], [0.0, 12.37, 13.47], [1.48, 10.07, 13.97], [0.0, 9.18, 14.86], [1.48, 12.86, 15.76], [0.0, 10.57, 16.26], [1.48, 11.47, 17.16], [0.0, 12.37, 18.06], [1.48, 10.07, 18.55], [0.0, 9.18, 19.45], [1.47, 12.93, 20.4], [0.0, 10.63, 20.9], [1.49, 11.46, 21.74], [5.91, 12.47, 22.71], [1.47, 10.29, 23.23], [0.0, 9.11, 24.01], [1.5, 13.31, 25.06], [2.96, 1.71, 7.04], [4.43, 2.21, 8.02], [2.96, 3.41, 8.8], [4.44, 1.0, 9.38], [2.95, 13.73, 10.26], [4.44, 3.74, 11.15], [2.96, 1.45, 11.67], [4.44, 2.29, 12.57], [2.96, 3.19, 13.47], [4.44, 0.9, 13.97], [2.96, 0.0, 14.86], [4.44, 3.69, 15.76], [2.96, 1.4, 16.26], [4.44, 2.29, 17.16], [2.96, 3.19, 18.06], [4.44, 0.9, 18.55], [2.96, 0.0, 19.45], [4.44, 3.76, 20.4], [2.96, 1.46, 20.9], [4.44, 2.29, 21.74], [2.95, 3.3, 22.68], [4.44, 1.13, 23.23], [2.95, 13.73, 23.96], [4.41, 4.12, 25.07], [2.96, 6.3, 7.04], [4.43, 6.8, 8.02], [2.96, 8.0, 8.8], [4.44, 5.59, 9.38], [2.95, 4.55, 10.26], [4.44, 8.33, 11.15], [2.96, 6.04, 11.67], [4.44, 6.88, 12.57], [2.96, 7.78, 13.47], [4.44, 5.49, 13.97], [2.96, 4.59, 14.86], [4.44, 8.28, 15.76], [2.96, 5.98, 16.26], [4.44, 6.88, 17.16], [2.96, 7.78, 18.06], [4.44, 5.49, 18.55], [2.96, 4.59, 19.45], [4.44, 8.34, 20.4], [2.96, 6.04, 20.89], [4.44, 6.87, 21.73], [2.96, 7.88, 22.66], [4.44, 5.71, 23.23], [2.96, 4.55, 23.97], [4.42, 8.66, 25.04], [2.96, 10.89, 7.04], [4.43, 11.39, 8.02], [2.96, 12.59, 8.8], [4.44, 10.18, 9.38], [2.95, 9.14, 10.26], [4.44, 12.91, 11.15], [2.96, 10.62, 11.67], [4.44, 11.47, 12.57], [2.96, 12.37, 13.47], [4.44, 10.07, 13.97], [2.96, 9.18, 14.86], [4.44, 12.86, 15.76], [2.96, 10.57, 16.26], [4.44, 11.47, 17.16], [2.96, 12.37, 18.06], [4.44, 10.07, 18.55], [2.96, 9.18, 19.45], [4.44, 12.93, 20.4], [2.96, 10.63, 20.9], [4.45, 11.46, 21.75], [2.95, 12.47, 22.68], [4.44, 10.29, 23.24], [2.96, 9.12, 23.95], [4.41, 13.3, 25.06], [3.16, 2.4, 46.72], [4.96, 2.4, 44.77], [2.12, 0.68, 44.87], [1.06, 2.4, 43.77], [4.04, 4.12, 43.63], [3.01, 2.4, 42.49], [0.12, 4.12, 42.54], [2.07, 0.68, 40.44], [5.02, 2.4, 40.44], [4.04, 0.68, 38.34], [1.08, 2.4, 38.34], [0.09, 4.12, 37.18], [3.05, 2.4, 37.18], [2.07, 4.12, 36.02], [5.03, 2.4, 36.02], [1.08, 2.4, 33.92], [4.04, 0.68, 33.92], [3.08, 2.41, 31.94], [0.07, 0.69, 31.9], [5.05, 2.41, 30.62], [2.07, 4.12, 30.74], [1.14, 2.41, 29.63], [3.99, 4.13, 29.56], [2.99, 2.44, 27.53], [3.16, 5.84, 46.72], [4.96, 5.84, 44.77], [2.12, 4.12, 44.87], [1.06, 5.84, 43.77], [4.04, 7.56, 43.63], [3.01, 5.84, 42.49], [0.12, 7.56, 42.54], [2.07, 4.12, 40.44], [5.02, 5.84, 40.44], [4.04, 4.12, 38.34], [1.08, 5.84, 38.34], [0.09, 7.57, 37.18], [3.05, 5.84, 37.18], [2.07, 7.57, 36.02], [5.03, 5.85, 36.02], [1.08, 5.84, 33.92], [4.04, 4.12, 33.92], [3.08, 5.84, 31.95], [0.07, 4.12, 31.89], [5.04, 5.85, 30.63], [2.06, 7.56, 30.77], [1.14, 5.86, 29.65], [3.98, 7.57, 29.58], [2.95, 5.86, 27.59], [3.16, 9.28, 46.72], [4.96, 9.28, 44.77], [2.12, 7.56, 44.87], [1.06, 9.28, 43.77], [4.04, 11.0, 43.63], [3.01, 9.28, 42.49], [0.12, 11.0, 42.54], [2.07, 7.56, 40.44], [5.02, 9.29, 40.44], [4.04, 7.57, 38.34], [1.08, 9.29, 38.34], [0.09, 11.01, 37.18], [3.05, 9.29, 37.18], [2.07, 11.01, 36.02], [5.03, 9.29, 36.02], [1.08, 9.29, 33.92], [4.04, 7.56, 33.92], [3.08, 9.29, 31.96], [0.07, 7.56, 31.91], [5.04, 9.29, 30.64], [2.06, 11.01, 30.77], [1.14, 9.29, 29.67], [3.99, 11.01, 29.59], [2.94, 9.26, 27.63], [3.16, 12.72, 46.72], [4.96, 12.72, 44.77], [2.12, 11.0, 44.87], [1.06, 12.72, 43.77], [4.04, 0.68, 43.63], [3.01, 12.72, 42.49], [0.12, 0.68, 42.54], [2.07, 11.01, 40.44], [5.02, 12.73, 40.44], [4.04, 11.01, 38.34], [1.08, 12.73, 38.34], [0.09, 0.68, 37.18], [3.05, 12.73, 37.18], [2.07, 0.68, 36.02], [5.03, 12.73, 36.02], [1.08, 12.73, 33.92], [4.04, 11.01, 33.92], [3.08, 12.74, 31.95], [0.07, 11.01, 31.92], [5.04, 12.73, 30.63], [2.07, 0.69, 30.75], [1.14, 12.72, 29.67], [3.99, 0.69, 29.56], [2.96, 12.74, 27.6]], "relaxed_positions_A": [[5.91, 1.71, 7.04], [1.48, 2.21, 8.02], [0.0, 3.41, 8.8], [1.48, 1.0, 9.38], [5.91, 13.73, 10.26], [1.48, 3.74, 11.15], [0.0, 1.45, 11.67], [1.48, 2.29, 12.57], [0.0, 3.19, 13.47], [1.48, 0.9, 13.97], [0.0, 0.0, 14.86], [1.48, 3.69, 15.76], [0.0, 1.4, 16.26], [1.48, 2.29, 17.16], [0.0, 3.19, 18.06], [1.48, 0.9, 18.55], [0.0, 0.0, 19.45], [1.48, 3.73, 20.38], [5.91, 1.44, 20.88], [1.48, 2.29, 21.75], [5.91, 3.3, 22.69], [1.47, 1.11, 23.23], [5.91, 13.7, 24.03], [1.5, 4.08, 25.06], [5.91, 6.3, 7.04], [1.48, 6.8, 8.02], [0.0, 8.0, 8.8], [1.48, 5.59, 9.38], [5.91, 4.55, 10.26], [1.48, 8.33, 11.15], [0.0, 6.04, 11.67], [1.48, 6.88, 12.57], [0.0, 7.78, 13.47], [1.48, 5.49, 13.97], [0.0, 4.59, 14.86], [1.48, 8.28, 15.76], [0.0, 5.98, 16.26], [1.48, 6.88, 17.16], [0.0, 7.78, 18.06], [1.48, 5.49, 18.55], [0.0, 4.59, 19.45], [1.48, 8.32, 20.37], [-0.0, 6.02, 20.88], [1.48, 6.87, 21.75], [5.91, 7.88, 22.68], [1.47, 5.69, 23.24], [-0.0, 4.52, 24.04], [1.5, 8.65, 25.04], [5.91, 10.89, 7.04], [1.48, 11.39, 8.02], [0.0, 12.59, 8.8], [1.48, 10.18, 9.38], [5.91, 9.14, 10.26], [1.48, 12.91, 11.15], [0.0, 10.62, 11.67], [1.48, 11.47, 12.57], [0.0, 12.37, 13.47], [1.48, 10.07, 13.97], [0.0, 9.18, 14.86], [1.48, 12.86, 15.76], [0.0, 10.57, 16.26], [1.48, 11.47, 17.16], [0.0, 12.37, 18.06], [1.48, 10.07, 18.55], [0.0, 9.18, 19.45], [1.48, 12.91, 20.38], [-0.0, 10.61, 20.88], [1.48, 11.46, 21.75], [5.91, 12.47, 22.69], [1.47, 10.28, 23.23], [-0.0, 9.1, 24.03], [1.5, 13.26, 25.04], [2.96, 1.71, 7.04], [4.43, 2.21, 8.02], [2.96, 3.41, 8.8], [4.44, 1.0, 9.38], [2.95, 13.73, 10.26], [4.44, 3.74, 11.15], [2.96, 1.45, 11.67], [4.44, 2.29, 12.57], [2.96, 3.19, 13.47], [4.44, 0.9, 13.97], [2.96, 0.0, 14.86], [4.44, 3.69, 15.76], [2.96, 1.4, 16.26], [4.44, 2.29, 17.16], [2.96, 3.19, 18.06], [4.44, 0.9, 18.55], [2.96, 0.0, 19.45], [4.44, 3.73, 20.38], [2.96, 1.43, 20.89], [4.44, 2.29, 21.75], [2.96, 3.3, 22.67], [4.44, 1.11, 23.23], [2.96, 13.73, 23.96], [4.41, 4.08, 25.06], [2.96, 6.3, 7.04], [4.43, 6.8, 8.02], [2.96, 8.0, 8.8], [4.44, 5.59, 9.38], [2.95, 4.55, 10.26], [4.44, 8.33, 11.15], [2.96, 6.04, 11.67], [4.44, 6.88, 12.57], [2.96, 7.78, 13.47], [4.44, 5.49, 13.97], [2.96, 4.59, 14.86], [4.44, 8.28, 15.76], [2.96, 5.98, 16.26], [4.44, 6.88, 17.16], [2.96, 7.78, 18.06], [4.44, 5.49, 18.55], [2.96, 4.59, 19.45], [4.44, 8.32, 20.37], [2.96, 6.01, 20.89], [4.44, 6.87, 21.75], [2.96, 7.88, 22.65], [4.44, 5.69, 23.24], [2.96, 4.54, 23.97], [4.41, 8.65, 25.04], [2.96, 10.89, 7.04], [4.43, 11.39, 8.02], [2.96, 12.59, 8.8], [4.44, 10.18, 9.38], [2.95, 9.14, 10.26], [4.44, 12.91, 11.15], [2.96, 10.62, 11.67], [4.44, 11.47, 12.57], [2.96, 12.37, 13.47], [4.44, 10.07, 13.97], [2.96, 9.18, 14.86], [4.44, 12.86, 15.76], [2.96, 10.57, 16.26], [4.44, 11.47, 17.16], [2.96, 12.37, 18.06], [4.44, 10.07, 18.55], [2.96, 9.18, 19.45], [4.44, 12.91, 20.38], [2.96, 10.6, 20.89], [4.44, 11.46, 21.75], [2.96, 12.47, 22.66], [4.44, 10.28, 23.23], [2.96, 9.13, 23.96], [4.41, 13.26, 25.04], [3.17, 2.4, 46.72], [4.96, 2.4, 44.77], [2.12, 0.68, 44.88], [1.06, 2.4, 43.77], [4.04, 4.12, 43.63], [3.02, 2.4, 42.49], [0.12, 4.12, 42.54], [2.07, 0.69, 40.44], [5.03, 2.41, 40.44], [4.04, 0.69, 38.34], [1.08, 2.41, 38.34], [0.1, 4.13, 37.18], [3.06, 2.41, 37.18], [2.07, 4.13, 36.02], [5.03, 2.41, 36.02], [1.08, 2.41, 33.93], [4.04, 0.69, 33.93], [3.09, 2.41, 31.87], [0.07, 0.69, 31.81], [5.04, 2.41, 30.57], [2.07, 4.12, 30.72], [1.16, 2.41, 29.6], [3.98, 4.13, 29.5], [2.96, 2.43, 27.51], [3.17, 5.85, 46.72], [4.96, 5.84, 44.77], [2.12, 4.12, 44.88], [1.06, 5.84, 43.77], [4.04, 7.56, 43.63], [3.02, 5.84, 42.49], [0.12, 7.56, 42.54], [2.07, 4.13, 40.44], [5.03, 5.85, 40.44], [4.04, 4.13, 38.34], [1.08, 5.85, 38.34], [0.1, 7.57, 37.18], [3.06, 5.85, 37.18], [2.07, 7.57, 36.02], [5.03, 5.85, 36.02], [1.08, 5.85, 33.93], [4.04, 4.13, 33.93], [3.09, 5.84, 31.87], [0.07, 4.12, 31.81], [5.04, 5.84, 30.58], [2.07, 7.56, 30.74], [1.15, 5.85, 29.61], [3.98, 7.57, 29.53], [2.94, 5.86, 27.56], [3.17, 9.29, 46.72], [4.96, 9.29, 44.77], [2.12, 7.57, 44.88], [1.06, 9.28, 43.77], [4.04, 11.0, 43.63], [3.02, 9.28, 42.49], [0.12, 11.01, 42.54], [2.07, 7.57, 40.44], [5.03, 9.29, 40.44], [4.04, 7.57, 38.34], [1.08, 9.29, 38.34], [0.1, 11.01, 37.18], [3.06, 9.29, 37.18], [2.07, 11.01, 36.02], [5.03, 9.29, 36.02], [1.08, 9.29, 33.93], [4.04, 7.57, 33.93], [3.09, 9.28, 31.89], [0.06, 7.56, 31.83], [5.04, 9.29, 30.6], [2.07, 11.01, 30.75], [1.15, 9.29, 29.64], [3.98, 11.0, 29.54], [2.95, 9.27, 27.62], [3.17, 12.73, 46.72], [4.96, 12.73, 44.77], [2.12, 11.01, 44.88], [1.06, 12.73, 43.77], [4.04, 0.68, 43.63], [3.02, 12.73, 42.49], [0.12, 0.68, 42.54], [2.07, 11.01, 40.44], [5.03, 12.73, 40.44], [4.04, 11.01, 38.34], [1.08, 12.73, 38.34], [0.1, 0.69, 37.18], [3.06, 12.73, 37.18], [2.07, 0.69, 36.02], [5.03, 12.73, 36.02], [1.08, 12.73, 33.93], [4.04, 11.01, 33.93], [3.09, 12.74, 31.88], [0.06, 11.01, 31.83], [5.04, 12.73, 30.59], [2.07, 0.69, 30.72], [1.15, 12.72, 29.63], [3.98, 0.69, 29.51], [2.95, 12.71, 27.59]], "largest_force_eV_per_A": 0.063}, "notes_on_the_results": {"warnings": ["The slab of TiO₂ carries a field, by which its levels are put 0.16 eV lower at the interface than in its middle. The values are less sure for that.", "Alone, the slab of RbDyO₂ has states deep in its gap, as a face that isn't fully reconstructed does. Its bare levels, the dipole and the work may therefore be far from a real surface's, and so may the line-up where the crystals hardly bond.", "In r²SCAN's narrower gaps the two crystals' bands overlap, so charge that passes between them may make the offsets too small."]}, "run_times": ["structure search with the learned potential PET-MAD and D3 (240 atoms): 266 s on 16 vCPUs (AMD EPYC).", "r²SCAN+rVV10 potentials and edges of a bulk crystal in our DFT code, 2 runs (4 to 6 atoms): 4 to 6 s each on 16 vCPUs (AMD EPYC).", "HSE06 band edges of a bulk crystal in our DFT code (6 atoms): 6 s on 16 vCPUs (AMD EPYC).", "HSE06 band edges of a bulk crystal in our DFT code (4 atoms): 16 s on 16 vCPUs (AMD EPYC).", "r²SCAN+rVV10 relaxation of a slab in our DFT code, 3 runs (96 to 240 atoms): 124 to 2,771 s each on 16 vCPUs (AMD EPYC, Intel Xeon).", "r²SCAN+rVV10 single point of a slab in our DFT code, 3 runs (96 to 240 atoms): 62 to 571 s each on 16 vCPUs (AMD EPYC, Intel Xeon)."]}